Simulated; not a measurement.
{"property": "ideal tensile strength", "host": "TaAl3", "host_structure": "D0₂₂", "load": "tension along [1 1 0]", "series": ["Ideal strengths of D0₂₂ TaAl3", "The ideal strength of D0₂₂ crystals in tension along [1 1 0]"], "definition": "The crystal is stretched along [1 1 0], which is z, with its atoms and the other five stresses relaxed. The x axis is along [0 0 1]. The ideal strength is the first peak of the true stress against the engineering strain, along a path that keeps the cell's periodicity and the symmetry that the load leaves. It is an upper bound for a crystal with no defects, and real ones usually fail far below it.", "method": "r²SCAN, PBEsol and RPBE each relaxed the crystal and followed its own path, in VASP 6.6.1 (a patched build), in a cell of 4 atoms with 3,087 k-points and Methfessel–Paxton smearing of 0.2 eV. All values are from plane waves to 600 eV and the PAW datasets Ta_sv_GW and Al. Stresses were corrected for the basis's Pulay stress. An optimiser of ours relaxed whatever the load's symmetry leaves free, until what was left should change the stress by about 1% or 0.02 GPa, though a point, even the peak, can be some 6% high where the crystal is about to give way. The highest point was then nudged, within that symmetry, and relaxed again more tightly. A fall of under 2% or 0.12 GPa isn't counted as a peak. The peak is the highest calculated point, so its strain can be off by half a step, and its stress can be about 2% low. The runs had no spin, and at the highest stress a start from parallel moments found no lower state. r²SCAN's path was tested near its highest stress, and further back if it was unstable there. The test took the phonons by finite displacements (Phonopy), at the 8 wavevectors of a supercell of 32 atoms with 128 k-points, and long waves in every direction from the elastic constants under that stress. It misses instabilities at other wavevectors, and any that has healed by that strain. Wavevectors are in the conventional cell's reciprocal vectors. There is no spin–orbit coupling, zero-point motion or temperature.", "known_errors": "On the cases calculated so far, the main method missed its check against published measurements, most of them taken from abstracts or at second hand: the limit in tension should be at least the strength of the best whiskers, nanowires and sheets, and was 2.4 times that at the median of 31 axes. But it was over 10% below in 5, mostly fcc metals along [1 1 0], whose measurements are themselves doubtful. Over all, the order was right in 84% of the pairs whose measurements differ by over 30%. In a sample of cases, a finer k-mesh with less smearing moved most peaks by under 1%, but several metals' by up to 7%. Where a curve pauses, the mesh can also decide whether that pause counts as the first peak, and so change the value severalfold. Single points in a second code, our DFT code, on the same structures gave most peak stresses within 2%, and all over 1 GPa within 6%. A metal's first slope is less certain than its peak. ", "peak_stress_GPa": {"r2SCAN": 25.6, "PBEsol": 23.8, "RPBE": 21.3}, "agreement": "The methods span 4.3 GPa, or 18% of their mean size.", "strain_at_the_peak_percent": {"r2SCAN": 17.5, "PBEsol": 17.5, "RPBE": 17.5}, "how_the_path_ends": {"r2SCAN, PBEsol and RPBE": "The stress passes through a smooth peak."}, "earlier_instability": "In r²SCAN no tested phonon or long wave is clearly unstable at a strain of 15.0%, where the stress is 97% of its highest.", "peak_stress_over_modulus_under_this_load_r2SCAN": 0.08, "unstrained_crystal": {"space_group": "I4/mmm (139)", "conventional_cell_to_which_the_indices_refer": {"r2SCAN": {"a_ang": 3.833, "c_ang": 8.496}, "PBEsol": {"a_ang": 3.83, "c_ang": 8.503}, "RPBE": {"a_ang": 3.882, "c_ang": 8.61}}, "modulus_under_this_load_from_the_elastic_constants_r2SCAN_GPa": 322, "the_same_from_a_parabola_through_the_path's_first_three_points_r2SCAN_GPa": 320, "structure_r2SCAN": {"cell_ang": [[4.248, -2.71, 0.0], [4.248, 2.71, 0.0], [-4.248, 0.0, 2.71]], "atoms_ang": ["Ta 0.000 0.000 0.000", "Al 4.248 0.000 0.000", "Al 2.124 -1.355 1.355", "Al 2.124 1.355 1.355"]}}, "path_r2SCAN": {"columns": ["strain_percent", "stress_GPa", "energy_meV_per_atom", "volume_change_percent", "strain_along_x_percent", "strain_along_y_percent", "the_Ta–Al_bond_that_stretches_most_ang"], "rows": ["0.0 | 0.02 | 0.0 | 0.0 | 0.0 | 0.0 | 2.71", "1.0 | 3.09 | 1.5 | 0.7 | -0.2 | -0.1 | 2.737", "2.5 | 7.2 | 9.1 | 1.8 | -0.5 | -0.2 | 2.778", "5.0 | 12.9 | 33.6 | 3.6 | -0.9 | -0.4 | 2.846", "7.5 | 17.3 | 70.0 | 5.4 | -1.4 | -0.5 | 2.914", "10.0 | 20.7 | 115.4 | 7.1 | -1.9 | -0.8 | 2.981", "12.5 | 23.1 | 167.3 | 8.8 | -2.4 | -0.9 | 3.049", "15.0 | 24.8 | 223.8 | 10.3 | -3.0 | -1.1 | 3.117", "17.5 | 25.6 | 282.7 | 11.9 | -3.7 | -1.1 | 3.185", "20.0 | 25.4 | 341.6 | 13.3 | -4.5 | -1.2 | 3.252", "22.5 | 24.1 | 398.1 | 14.1 | -5.6 | -1.3 | 3.32"]}, "tests_of_stability_r2SCAN": {"columns": ["strain_percent", "lowest_phonon", "stiffness_of_the_softest_long_wave_GPa"], "rows": ["15.0 | 1.75 THz at q = (0.5, -0.5, 0) | 31.3"]}, "path_PBEsol_strain_percent_and_stress_GPa": "0.0 -0.01; 1.0 2.94; 2.5 6.87; 5.0 12.2; 7.5 16.4; 10.0 19.5; 12.5 21.8; 15.0 23.2; 17.5 23.8; 20.0 23.5; 22.5 22.0", "path_RPBE_strain_percent_and_stress_GPa": "0.0 0.0; 1.0 2.67; 2.5 6.24; 5.0 11.1; 7.5 14.8; 10.0 17.6; 12.5 19.6; 15.0 20.9; 17.5 21.3; 20.0 20.9; 22.5 19.8", "at_the_highest_stress_r2SCAN": {"space_group": "Fmmm (69)", "stresses_xx_yy_zz_yz_xz_xy_GPa_tension_positive": [0.0, 0.0, 25.6, 0.0, 0.0, 0.0], "bonds_in_the_cell_with_their_lengths_unstrained_and_here_ang": ["2 Ta–Al: 2.71 to 3.18", "2 Al–Al: 2.71 to 3.18", "8 Ta–Al: 2.86 to 2.92", "8 Al–Al: 2.86 to 2.92", "2 Ta–Al: 2.71 to 2.68", "2 Al–Al: 2.71 to 2.68"], "structure": {"cell_ang": [[4.09, -2.681, 0.0], [4.09, 2.681, 0.0], [-4.09, 0.0, 3.185]], "atoms_ang": ["Ta 0.000 0.000 0.000", "Al 4.090 0.000 0.000", "Al 2.045 -1.340 1.592", "Al 2.045 1.340 1.592"]}}, "run_times": ["r²SCAN relaxation of the crystal, in VASP (4 atoms): 631 s on 16 vCPUs (AMD EPYC).", "r²SCAN relaxations along the path, in VASP, 2 runs (4 atoms): 866 to 1,411 s each on 16 vCPUs (AMD EPYC, Intel Xeon).", "r²SCAN single point at the peak, and a trial of moments, in VASP (4 atoms): 424 s on 16 vCPUs (AMD EPYC).", "r²SCAN phonons and stiffness of the unstrained crystal, in VASP (32 atoms): 1,838 s on 32 vCPUs (Intel Xeon).", "r²SCAN phonons and stiffness of the strained crystal, in VASP (32 atoms): 3,713 s on 32 vCPUs (AMD EPYC).", "PBEsol relaxation of the crystal, in VASP (4 atoms): 64 s on 16 vCPUs (AMD EPYC).", "PBEsol relaxations along the path, in VASP (4 atoms): 587 s on 16 vCPUs (Intel Xeon).", "RPBE relaxation of the crystal, in VASP (4 atoms): 93 s on 16 vCPUs (AMD EPYC).", "RPBE relaxations along the path, in VASP (4 atoms): 674 s on 16 vCPUs (AMD EPYC)."]}